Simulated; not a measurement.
{"film": "amorphous In–Ga–Zn oxide (In:Ga:Zn = 5:1:6)", "defect": "one added F", "series": "Added F atoms in amorphous In–Ga–Zn oxide (In:Ga:Zn = 5:1:6), from site to site", "method": "Plane-wave PAW DFT in our DFT code, at the one k-point (¼, ¼, ¼) and at the film's own fixed lattice. r²SCAN found the structures, with the middle of a smooth cutoff at 330 eV in the searches and then at 540 eV. HSE06, DD-PBE0 and HISS are single points at those structures, at 510 eV. DD-PBE0 has 1/ε∞ = 0.256 of exact exchange, by the film's calculated ε∞, and HISS is a double range-separated hybrid. An even number of electrons was relaxed without spin, and then tested for a lower magnetic state in r²SCAN, but not in the hybrids. \"HSE06, relaxed\" is no single point, but has each structure converged again in HSE06. At each charge DFT relaxed starting structures about the site. Where a first round of those gave a form of the wanted sort, with an even number of electrons, a learned potential proposed more. The lowest form of that sort was taken, which needn't be the lowest in the cell. Where hops were searched, it then settled, step by step, into any lower minimum that it reaches with its charge kept, either over less than 0.2 eV or, if that minimum is no hop away, by a way no higher than its lowest hop. The film wasn't annealed about it. Only the ion F⁻ was searched, between the film's atoms or in the place of an O that it pushes out. The first starts lay within about 3.5 Å of the chosen O, and were followed wherever they relaxed to. A hop moves the defect by over 1.5 Å, or changes which anions are bonded to each other. It keeps its charge all the way, and in r²SCAN has a barrier back of at least 0.15 eV. Ways on which the charge leaves for a band weren't aimed at, and don't count. A move of under 2.5 Å counts only if the ion both loses a metal and gains one. Changing places with an O was hardly searched. A hop may only cross the void that it's in, and leaving that can take several times as much, so the lowest doesn't show how mobile it is. A hop's barrier is r²SCAN's highest saddle over the start, with no zero-point energy or correction for images. Where it has several, those within 0.1 eV of that one were tested too, and some lower ones, as where its prefactor is large. Its rate adds the waiting time over any of them that lengthens the wait by a quarter or more in some method. An untested one may still be the slowest. A rate is along that one way, and counts no time in any minimum but the start. A hop's end may fall further. A single hop may be undone, so these aren't the activation energies of diffusion. Climbing-image nudged elastic bands (NEBs) ran towards the likeliest neighbouring minima. A saddle was sought at each hump, and any that converged was relaxed down both sides, until saddles, or NEBs with no hump, joined the two ends, or a few rounds had run. The lowest hops found are given, with each sort of end in turn. Rates are from harmonic transition-state theory with quantum modes and no thermal expansion, times Skodje and Truhlar's tunnelling factor for a parabolic barrier. A prefactor is one saddle's rate divided by exp(−barrier/kT), so it includes the zero-point energy, which the barrier leaves out. Every method's rate has r²SCAN's prefactor, in which any other mode within 15 cm⁻¹ of zero counts as 15. The modes are the whole cell's, at the lower cutoff. Structures and charges are r²SCAN's. A way that was still unjoined after a few rounds of NEBs was dropped, unless those put it under every joined hop, in which case more were run. In, Ga and Zn count as bonded to O, F or N within 2.65, 2.35 and 2.5 Å, and to Cl within 0.35 more. Two anions are bonded within 2.1 Å, or 2.3 with Cl. A metal's count of O leaves out an added O₂. Its bond to O is broken or made if it passes that length by 0.15 Å on both sides.", "film's_making": "The film is modelled by 7 cubic, periodic and stoichiometric cells of 162 atoms, with no surface and no hydrogen of their own. A learned potential cooled each from a melt, at 10 K/ps from 1,900 to 700 K, at no pressure. 1 more of this film's cells was dropped for beginning to crystallise. r²SCAN relaxed the cells to zero pressure, though a cube keeps a shear stress of about 1 GPa, and aged them: it put a vacancy (neutral, and +2) or a proton at each O, or a hydride beside each metal atom, relaxed, undid that and relaxed again, and kept any form that was over 0.04 eV lower with no O–O or metal–metal bond. A wider search can still find lower ones. A sputtered or ALD film isn't made so, and its structure may differ.", "known_errors": "At 14 sites of seven such defects in two compositions, r²SCAN's search was repeated with about twice the starts and paths. Two, of F and Cl in an O's place, found lower starts and hadn't ended. Of the others' 14 lowest barriers, eight stayed within 0.05 eV, and six fell, by 3 to 23%, so a lower hop is often missed. Converged again in cells four times as large, in r²SCAN at the lower cutoff, 13 barriers moved by 0.06 eV (root mean square; 4% of their mean), and one of them by about 20%. Another, which moves 26 atoms, didn't converge there. At the same structures, 94 r²SCAN barriers, none of them O₂'s, differed in VASP by 0.05 eV (root mean square; 4% of their mean), and the oxide ion's by 9%. Against the RPA at the same structures, 131 barriers of F, Cl, N₂ and the oxide ion differed by 8% in r²SCAN, 4% in HSE06, 5% in DD-PBE0 and 14% in HISS (root mean squares, over their mean of 1.3 eV). These defects' prefactors weren't tested, and nor was the harmonic approximation.", "lab_check": "We know of no measured barrier or rate that is surely this defect's, so these values are unchecked.", "cell": {"atoms": "In30 Ga6 Zn36 O90", "side_Å": 12.76, "film's_density_g/cm³": 6.14}, "site": "cell 2, site 109, an O that was chosen at random, apart from its cell's others", "charges": [{"charge": "−1", "start": {"it_is": "a fluoride ion", "its_anions": [{"atom": "F", "its_metals_(and_how_many_O_each_has)": "Zn at 2.20 Å (3 O), In at 2.21 Å (5 O), In at 2.26 Å (5 O)", "Bader_charge_e": -0.8}]}, "search": "21 relaxations at neighbouring places, 23 NEBs and 27 saddles, some of which may be the same", "hops": [{"hop": "F moves to another place", "its_move_Å": 3.18, "its_metals": {"kept": "none", "lost": "In2Zn", "gained": "InGa"}, "saddles_on_the_way": 1, "film's_change": {"furthest_move": "F by 3.18 Å", "move_over_0.5_Å": "1 F, 6 O and 1 Zn", "bonds_broken": "2 In–O and 3 Zn–O", "bonds_made": "1 In–O, 1 Ga–O and 5 Zn–O"}, "saddle": {"its_unstable_mode_moves_most": "F", "its_anions": [{"atom": "F", "its_metals_(and_how_many_O_each_has)": "In at 2.19 Å (5 O), In at 2.41 Å (5 O), In at 2.49 Å (5 O)", "Bader_charge_e": -0.81}], "atoms_within_3.5_Å_of_the_moving_F_xyz": "F 0.00 0.00 0.00; In 1.43 1.36 -0.96; In -0.12 -0.91 2.23; Ga 1.09 -2.09 -0.63; In -2.30 0.96 0.00; O 2.27 -0.71 -0.88; O -2.04 -0.75 1.37; O -0.99 2.12 1.10; O 0.15 -2.53 0.85; O -0.23 1.60 -2.19; Zn -1.80 -2.61 0.65; O 1.87 -0.24 2.76; O 0.36 -2.50 -2.33", "imaginary_wavenumber_cm⁻¹": 57}, "end": {"it_is": "a fluoride ion", "its_anions": [{"atom": "F", "its_metals_(and_how_many_O_each_has)": "In at 2.13 Å (5 O), Ga at 2.25 Å (4 O)", "Bader_charge_e": -0.8}]}, "end_over_the_start_eV": {"r²SCAN": 0.31, "HSE06": 0.46, "DD-PBE0": 0.47, "HISS": 0.72, "HSE06, relaxed": 0.44}, "barrier_eV": {"r²SCAN": 0.6, "HSE06": 0.72, "DD-PBE0": 0.73, "HISS": 0.93, "HSE06, relaxed": 0.72}, "barrier's_range_across_methods": {"eV": 0.33, "percent_of_their_mean": 44}, "zero-point_change_eV": -0.06, "rates": {"100 °C": {"prefactor_THz": 2.1, "log10_of_the_rate_per_second": {"r²SCAN": 4.1, "HSE06": 2.6, "DD-PBE0": 2.4, "HISS": -0.3, "HSE06, relaxed": 2.6}, "range_in_decades": 4.5}, "250 °C": {"prefactor_THz": 1.4, "log10_of_the_rate_per_second": {"r²SCAN": 6.3, "HSE06": 5.2, "DD-PBE0": 5.1, "HISS": 3.2, "HSE06, relaxed": 5.2}, "range_in_decades": 3.2}, "400 °C": {"prefactor_THz": 1.2, "log10_of_the_rate_per_second": {"r²SCAN": 7.6, "HSE06": 6.7, "DD-PBE0": 6.6, "HISS": 5.1, "HSE06, relaxed": 6.7}, "range_in_decades": 2.5}}}, {"hop": "F moves to another place", "its_move_Å": 3.39, "its_metals": {"kept": "none", "lost": "In2Zn", "gained": "In2Zn"}, "saddles_on_the_way": 1, "film's_change": {"furthest_move": "F by 3.39 Å", "move_over_0.5_Å": "1 F, 4 Zn, 12 O and 1 In", "bonds_broken": "2 In–O and 6 Zn–O", "bonds_made": "2 In–O and 5 Zn–O"}, "saddle": {"its_unstable_mode_moves_most": "F", "its_anions": [{"atom": "F", "its_metals_(and_how_many_O_each_has)": "Zn at 2.06 Å (3 O), In at 2.29 Å (5 O), In at 2.54 Å (5 O)", "Bader_charge_e": -0.81}], "atoms_within_3.5_Å_of_the_moving_F_xyz": "F 0.00 0.00 0.00; Zn 1.49 -0.72 1.23; In 0.19 -1.41 -1.79; O -0.59 0.64 -2.32; O 2.09 -1.19 -0.66; In -2.24 0.88 -0.80; O -2.36 -0.85 0.41; O 0.44 0.53 2.47; In -1.77 -0.13 2.27; O -2.08 1.74 1.17; In -0.16 2.46 1.74; Zn 0.31 2.44 -1.82; O 0.40 3.37 -0.05; Zn 3.05 0.33 -1.50; O 2.19 2.11 -1.67", "imaginary_wavenumber_cm⁻¹": 87}, "end": {"it_is": "a fluoride ion", "its_anions": [{"atom": "F", "its_metals_(and_how_many_O_each_has)": "Zn at 2.12 Å (3 O), In at 2.19 Å (5 O), In at 2.27 Å (5 O)", "Bader_charge_e": -0.8}]}, "end_over_the_start_eV": {"r²SCAN": 0.26, "HSE06": 0.36, "DD-PBE0": 0.37, "HISS": 0.49, "HSE06, relaxed": 0.36}, "barrier_eV": {"r²SCAN": 1.22, "HSE06": 1.3, "DD-PBE0": 1.31, "HISS": 1.52, "HSE06, relaxed": 1.28}, "barrier's_range_across_methods": {"eV": 0.3, "percent_of_their_mean": 23}, "zero-point_change_eV": -0.05, "rates": {"100 °C": {"prefactor_THz": 45.0, "log10_of_the_rate_per_second": {"r²SCAN": -2.8, "HSE06": -4.0, "DD-PBE0": -4.1, "HISS": -6.8, "HSE06, relaxed": -3.7}, "range_in_decades": 4.0}, "250 °C": {"prefactor_THz": 36.0, "log10_of_the_rate_per_second": {"r²SCAN": 1.8, "HSE06": 1.0, "DD-PBE0": 0.9, "HISS": -1.1, "HSE06, relaxed": 1.2}, "range_in_decades": 2.9}, "400 °C": {"prefactor_THz": 32.0, "log10_of_the_rate_per_second": {"r²SCAN": 4.4, "HSE06": 3.7, "DD-PBE0": 3.7, "HISS": 2.1, "HSE06, relaxed": 3.9}, "range_in_decades": 2.2}}, "notes": ["Much of the cell rearranges on the way, so its barrier and prefactor may depend strongly on the cell's size."]}], "barriers_of_the_other_hops_that_were_found,_in_r²SCAN_at_the_lower_cutoff_eV": [1.23, 1.81, 1.88, 2.36], "notes": ["r²SCAN's search also met a minimum 0.31 eV under the start, with the defect 4.3 Å away and 13 of the atoms moved by over 0.5 Å. That may be a gain of the film's own."]}], "note_on_the_runs": "A run of rough relaxations has up to four, with the time of all and the steps of the longest.", "run_times": ["rough r²SCAN relaxations of a search, in our DFT code, 6 runs (163 atoms): 287 to 1,369 s each on 4 vCPUs (AMD EPYC, Intel Xeon).", "rough r²SCAN bands, with their saddles and descents, in our DFT code, 23 runs (163 atoms): 277 to 7,374 s each on 4 vCPUs (AMD EPYC, Intel Xeon).", "r²SCAN saddle search and single point, in our DFT code, 2 runs (163 atoms): 239 to 522 s each on 8 vCPUs (AMD EPYC, Intel Xeon).", "single points in HSE06, DD-PBE0, HISS, with the search for lower states, in our DFT code, 4 runs (163 atoms): 44 to 59 s each on one H100.", "HSE06 saddle search and single point, in our DFT code, 2 runs (163 atoms): 34 to 44 s each on one H100.", "r²SCAN relaxation and single point, in our DFT code, 2 runs (163 atoms): 193 to 233 s each on 8 vCPUs (AMD EPYC, Intel Xeon).", "HSE06 relaxation and single point, in our DFT code, 2 runs (163 atoms): 24 to 26 s each on one H100.", "the whole cell's rough r²SCAN force constants, by finite differences, in our DFT code, 3 runs (163 atoms): 190 to 224 s each on one H100."]}